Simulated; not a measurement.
{"material": "P4/nmm BaHBr(001) on P6₃mc GaN(10-10)", "family": "junctions of semiconductors and insulators", "design": {"substrate": "GaN", "film": "BaHBr", "fit": 1}, "method": "One abrupt interface between two stoichiometric slabs in vacuum, at 0 K, with the film strained to the substrate. Indices are on the axes of each space group's standard setting. Each crystal was relaxed beforehand in r²SCAN+rVV10 in VASP. The learned potential PET-MAD ranked its faces and endings, and with D3 chose the arrangement, and but for magnetic metals and some other magnets set the film's thinning and inner displacements and each slab's far face, which DFT holds as they are. r²SCAN+rVV10 in our DFT code (PAW, 480 eV, dipole correction) relaxed up to 6 Å on each side of the interface, and the same atoms of each slab alone, for up to three pairs of endings. The values are those of the pair with the highest work of separation less the cost of its two cuts, which is the potential's less what the bare slabs gain in DFT. Band edges are those of the unstrained bulk crystals in HSE06, plus any spin–orbit shift from r²SCAN in VASP, lined up by the atoms' potentials in each slab's middle, and followed to the interface along any field there.", "check_against_measurements": {"summary": "The valence offsets were compared with published measurements on 103 pairs, whatever face was measured, and the conduction offsets on 40, many of them derived from measured gaps. They were 0.91 and 0.93 eV off (root mean square). Half of the valence offsets were within 0.38 eV, but 19 missed by over 1 eV, and the worst by 3.9 eV. Sorted afterwards, those with a face that is said to be made neutral by a partly filled plane, or with a warning of a field, did no better than predicting no change, and those with a gap of over 6 eV were about 1.2 eV off. The work and the dipole are unchecked. About a fifth of the library was added after this comparison: most of its magnets, ordered alloys and semimetals, every crystal of over 24 atoms, and those with Pr, Nd or a noble gas.", "properties": {"valence offset": {"bar": "missed, with a mean error in a change of 0.92 eV, against a bar of 0.35 and 1.76 for predicting no change", "least_change_taken_as_resolved": "0.95 eV"}, "conduction offset": {"bar": "missed, with a mean error in a change of 0.70 eV, against a bar of 0.35 and 1.42 for predicting no change", "least_change_taken_as_resolved": "0.95 eV"}}}, "warnings": ["Nothing tests how far the two crystals would react in time, or whether this interface could be grown. Other faces, endings or oxygen contents can give very different values."], "substrate": {"formula": "GaN", "space_group": "P6_3mc", "lattice_lengths_A": [3.182, 3.182, 5.183], "face": "(10-10)", "cells_in_the_ending": 1, "outer_planes_before_relaxing": "GaN, GaN at 0.9 Å, GaN at 2.8 Å", "on_the_relaxed_bare_face": "each element's outermost atom lies at a depth of 0.0 Å for N and 0.2 Å for Ga", "hse06_gap_eV": 3.2, "r2scan_rvv10_gap_without_spin_orbit_coupling_eV": 2.32, "spin_orbit_coupling_included": true, "bare_ionisation_energy_eV": 6.54, "bare_electron_affinity_eV": 3.34}, "film": {"formula": "BaHBr", "space_group": "P4/nmm", "lattice_lengths_A": [4.518, 4.518, 7.338], "face": "(001)", "cells_in_the_ending": 1, "outer_planes_before_relaxing": "Br, Ba at 1.1 Å, H₂ at 2.5 Å", "on_the_relaxed_bare_face": "each element's outermost atom lies at a depth of 0.0 Å for Br, 1.2 Å for Ba and 2.6 Å for H", "note": "The lattice lengths are the unstrained crystal's, and the bare levels the strained film's.", "hse06_gap_eV": 4.08, "r2scan_rvv10_gap_without_spin_orbit_coupling_eV": 3.44, "spin_orbit_coupling_included": true, "bare_ionisation_energy_eV": 6.34, "bare_electron_affinity_eV": 2.26}, "fit": "5 cells of BaHBr(001) on 6 of GaN(10-10), with [110] along [1-210], in 99.0 Å² and 258 atoms; the film is strained by −0.4% and −2.7% in the plane and +2.0% along its normal", "values": {"valence_offset_eV": -0.14, "conduction_offset_eV": 0.74, "work_of_separation_J_per_m2": 0.37, "shortest_distance_across_A": 2.64, "interface_dipole_eV": -0.34, "alignment": "between types I and II, as the two valence edges are nearly level"}, "standard_errors": {}, "definitions": {"valence_offset_eV": "The film's valence edge less the substrate's.", "conduction_offset_eV": "The film's conduction edge less the substrate's.", "work_of_separation_J_per_m2": "The energy to part the interface into two relaxed slabs, with the film still strained.", "shortest_distance_across_A": "The shortest distance between an atom of the substrate and one of the film.", "interface_dipole_eV": "How far joining raises the film's levels against the substrate's, from where a common vacuum level puts them."}, "search": ["the learned potential PET-MAD, with D3's dispersion, relaxed 32 placings, and has a work of separation of 0.44 J/m² for this one", "GaN ends, before relaxing and in one cell of its face, in GaN, GaN at 0.9 Å, GaN at 2.8 Å", "BaHBr ends, before relaxing and in one cell of its face, in Br, Ba at 1.1 Å, H₂ at 2.5 Å"], "other_endings": [], "bonding": "shortest distance across 2.64 Å (Br–Ga, the film's atom first); contacts within 1.17 times their covalent radii and 0.7 Å of both atoms' shortest: Br–Ga 2.0 per nm² at 2.64–2.72 Å", "structure": {"cell_A": [[-6.365, 0.0, 0.0], [-3.182, -15.548, 0.0], [0.0, 0.0, 53.76]], "symbols": "Ga N Ga N Ga N Ga N Ga N Ga N Ga N Ga N Ga N Ga N Ga N Ga N Ga N Ga N Ga N Ga N Ga N Ga N Ga N Ga N Ga N Ga N Ga N Ga N Ga N Ga N Ga N Ga N Ga N Ga N Ga N Ga N Ga N Ga N Ga N Ga N Ga N Ga N Ga N Ga N Ga N Ga N Ga N Ga N Ga N Ga N Ga N Ga N Ga N Ga N Ga N Ga N Ga N Ga N Ga N Ga N Ga N Ga N Ga N Ga N Ga N Ga N Ga N Ga N Ga N Ga N Ga N Ga N Ga N Ga N Ga N Ga N Ga N Ga N Ga N Ga N Ga N Ga N Ga N Ga N Ga N Ga N Ga N Ga N Br Ba H H Ba Br Br Ba H H Ba Br Br Ba H H Ba Br Br Ba H H Ba Br Br Ba H H Ba Br Br Ba H H Ba Br Br Ba H H Ba Br Br Ba H H Ba Br Br Ba H H Ba Br Br Ba H H Ba Br Br Ba H H Ba Br Br Ba H H Ba Br Br Ba H H Ba Br Br Ba H H Ba Br Br Ba H H Ba Br", "substrate_atoms": 168, "positions_from_the_learned_potential_A": [[-3.18, -5.35, 7.15], [-3.18, -7.14, 6.89], [-4.77, -7.76, 7.69], [-4.77, -9.71, 7.76], [-4.77, -5.2, 9.67], [-4.77, -7.14, 9.61], [-6.36, -7.76, 10.52], [-6.37, -9.72, 10.53], [-3.18, -5.18, 12.37], [-3.18, -7.14, 12.37], [-4.77, -7.77, 13.29], [-4.77, -9.73, 13.29], [-4.77, -5.18, 15.12], [-4.77, -7.14, 15.12], [-6.36, -7.77, 16.04], [-6.36, -9.73, 16.04], [-3.18, -5.18, 17.88], [-3.18, -7.14, 17.88], [-4.77, -7.77, 18.8], [-4.77, -9.73, 18.8], [-4.77, -5.17, 20.64], [-4.78, -7.13, 20.64], [-6.38, -7.79, 21.51], [-6.38, -9.73, 21.57], [-3.17, -5.17, 23.45], [-3.17, -7.12, 23.37], [-4.77, -7.94, 23.95], [-4.76, -9.73, 24.21], [-3.18, -0.17, 7.15], [-3.18, -1.96, 6.89], [-4.77, -2.58, 7.69], [-4.77, -4.52, 7.76], [-4.77, -0.02, 9.67], [-4.77, -1.96, 9.61], [-6.36, -2.58, 10.52], [-6.37, -4.54, 10.53], [-3.18, -0.0, 12.37], [-3.18, -1.95, 12.37], [-4.77, -2.59, 13.29], [-4.77, -4.54, 13.29], [-4.77, -0.0, 15.12], [-4.77, -1.95, 15.12], [-6.36, -2.59, 16.04], [-6.36, -4.54, 16.04], [-3.18, -0.0, 17.88], [-3.18, -1.95, 17.88], [-4.77, -2.59, 18.8], [-4.77, -4.54, 18.8], [-7.95, -15.53, 20.63], [-4.77, -1.94, 20.63], [-6.35, -2.6, 21.49], [-6.36, -4.55, 21.56], [-6.39, -15.52, 23.49], [-3.21, -1.93, 23.43], [-4.79, -2.78, 24.11], [-4.76, -4.62, 24.3], [-6.37, -5.35, 7.15], [-6.36, -7.14, 6.89], [-1.59, -7.76, 7.69], [-7.96, -9.71, 7.76], [-1.59, -5.2, 9.67], [-1.59, -7.14, 9.61], [-3.18, -7.76, 10.52], [-3.18, -9.72, 10.53], [-6.36, -5.18, 12.37], [-6.36, -7.14, 12.37], [-7.96, -7.77, 13.29], [-7.96, -9.73, 13.29], [-1.59, -5.18, 15.12], [-1.59, -7.14, 15.12], [-3.18, -7.77, 16.04], [-3.18, -9.73, 16.04], [-6.36, -5.18, 17.88], [-6.36, -7.14, 17.88], [-7.96, -7.77, 18.8], [-7.96, -9.73, 18.8], [-1.59, -5.16, 20.64], [-1.59, -7.12, 20.63], [-3.17, -7.79, 21.49], [-3.17, -9.73, 21.55], [-6.36, -5.17, 23.46], [-6.38, -7.11, 23.43], [-7.98, -7.89, 24.12], [-7.97, -9.71, 24.39], [-6.37, -0.17, 7.15], [-6.36, -1.96, 6.89], [-1.59, -2.58, 7.69], [-1.59, -4.52, 7.76], [-1.59, -0.02, 9.67], [-1.59, -1.96, 9.61], [-3.18, -2.58, 10.52], [-3.18, -4.54, 10.53], [-6.36, -0.0, 12.37], [-6.36, -1.95, 12.37], [-1.59, -2.59, 13.29], [-1.59, -4.54, 13.29], [-1.59, -0.0, 15.12], [-1.59, -1.95, 15.12], [-3.18, -2.59, 16.04], [-3.18, -4.54, 16.04], [-6.36, -0.0, 17.88], [-6.36, -1.95, 17.88], [-1.59, -2.59, 18.8], [-1.59, -4.54, 18.8], [-4.78, -15.53, 20.65], [-1.59, -1.94, 20.65], [-3.19, -2.6, 21.51], [-3.18, -4.54, 21.55], [-9.52, -15.52, 23.44], [-6.33, -1.93, 23.39], [-1.58, -2.71, 23.95], [-1.58, -4.49, 24.29], [-3.18, -10.53, 7.15], [-3.18, -12.32, 6.89], [-4.77, -12.94, 7.69], [-4.77, -14.89, 7.76], [-4.77, -10.39, 9.67], [-4.77, -12.33, 9.61], [-6.36, -12.94, 10.52], [-6.37, -14.9, 10.53], [-3.18, -10.37, 12.37], [-3.18, -12.32, 12.37], [-4.77, -12.96, 13.29], [-4.77, -14.91, 13.29], [-4.77, -10.37, 15.12], [-4.77, -12.32, 15.12], [-6.36, -12.96, 16.04], [-6.36, -14.91, 16.04], [-3.18, -10.37, 17.88], [-3.18, -12.32, 17.88], [-4.77, -12.96, 18.8], [-4.77, -14.91, 18.8], [-4.78, -10.35, 20.65], [-4.78, -12.31, 20.65], [-6.38, -12.97, 21.51], [-6.38, -14.91, 21.57], [-3.15, -10.35, 23.45], [-3.16, -12.29, 23.36], [-4.77, -13.08, 23.93], [-4.76, -14.87, 24.19], [-6.37, -10.53, 7.15], [-6.36, -12.32, 6.89], [-7.95, -12.94, 7.69], [-7.96, -14.89, 7.76], [-7.96, -10.39, 9.67], [-7.96, -12.33, 9.61], [-3.18, -12.94, 10.52], [-3.18, -14.9, 10.53], [-6.36, -10.37, 12.37], [-6.36, -12.32, 12.37], [-7.96, -12.96, 13.29], [-7.96, -14.91, 13.29], [-7.96, -10.37, 15.12], [-7.96, -12.32, 15.12], [-3.18, -12.96, 16.04], [-3.18, -14.91, 16.04], [-6.36, -10.37, 17.88], [-6.36, -12.32, 17.88], [-7.96, -12.96, 18.8], [-7.96, -14.91, 18.8], [-7.95, -10.35, 20.63], [-7.95, -12.3, 20.63], [-3.17, -12.97, 21.49], [-3.17, -14.91, 21.55], [-6.39, -10.34, 23.49], [-6.41, -12.29, 23.43], [-7.98, -13.11, 24.15], [-7.97, -14.95, 24.4], [-5.37, -6.24, 46.87], [-5.37, -3.13, 45.65], [-3.78, -4.68, 44.2], [-6.97, -4.69, 44.2], [-5.38, -6.24, 42.75], [-5.37, -3.13, 41.62], [-5.37, -6.24, 39.34], [-5.37, -3.13, 38.2], [-3.78, -4.68, 36.73], [-6.96, -4.69, 36.74], [-5.37, -6.24, 35.27], [-5.37, -3.13, 34.13], [-5.37, -6.24, 31.85], [-5.37, -3.12, 30.68], [-3.77, -4.7, 29.17], [-6.96, -4.7, 29.17], [-5.36, -6.17, 27.66], [-5.38, -2.89, 26.8], [-2.19, -9.35, 46.87], [-2.19, -6.24, 45.65], [-6.97, -7.79, 44.2], [-3.79, -7.8, 44.2], [-2.2, -9.35, 42.75], [-2.19, -6.24, 41.62], [-2.19, -9.35, 39.34], [-2.19, -6.24, 38.2], [-6.97, -7.79, 36.73], [-3.78, -7.8, 36.74], [-2.19, -9.35, 35.27], [-2.19, -6.24, 34.13], [-2.19, -9.35, 31.85], [-2.19, -6.24, 30.7], [-6.99, -7.72, 29.27], [-3.76, -7.71, 29.25], [-2.19, -9.4, 27.78], [-2.14, -6.51, 26.59], [-5.37, -0.02, 46.87], [-8.56, -12.45, 45.65], [-6.97, -14.01, 44.2], [-3.79, -14.02, 44.2], [-5.38, -0.02, 42.75], [-8.55, -12.46, 41.62], [-5.37, -0.02, 39.34], [-8.56, -12.46, 38.2], [-6.97, -14.01, 36.73], [-3.78, -14.01, 36.74], [-5.37, -0.02, 35.27], [-8.55, -12.46, 34.13], [-5.37, -0.02, 31.85], [-8.55, -12.47, 30.79], [-7.01, -13.96, 29.27], [-3.73, -13.96, 29.26], [-8.54, -15.45, 27.65], [-8.51, -12.39, 26.64], [-5.37, -12.46, 46.87], [-5.37, -9.34, 45.65], [-3.78, -10.9, 44.2], [-6.97, -10.91, 44.2], [-5.38, -12.46, 42.75], [-5.37, -9.35, 41.62], [-5.37, -12.46, 39.34], [-5.37, -9.35, 38.2], [-3.78, -10.9, 36.73], [-6.96, -10.9, 36.74], [-5.37, -12.46, 35.27], [-5.37, -9.35, 34.13], [-5.37, -12.46, 31.85], [-5.38, -9.32, 30.62], [-3.74, -10.97, 29.3], [-7.0, -10.97, 29.31], [-5.37, -12.45, 27.91], [-5.4, -9.32, 27.18], [-2.19, -3.13, 46.87], [-2.19, -0.02, 45.65], [-0.6, -1.57, 44.2], [-3.79, -1.58, 44.2], [-2.2, -3.13, 42.75], [-2.19, -0.02, 41.62], [-2.19, -3.13, 39.34], [-2.19, -0.02, 38.2], [-0.6, -1.57, 36.73], [-3.78, -1.58, 36.74], [-2.19, -3.13, 35.27], [-2.19, -0.02, 34.13], [-2.19, -3.13, 31.85], [-2.19, -0.05, 30.6], [-0.59, -1.64, 29.26], [-3.8, -1.63, 29.27], [-2.19, -3.2, 27.72], [-2.21, -0.09, 27.11]], "relaxed_positions_A": [[-3.18, -5.35, 7.15], [-3.18, -7.14, 6.89], [-4.77, -7.76, 7.69], [-4.77, -9.71, 7.76], [-4.77, -5.2, 9.67], [-4.77, -7.14, 9.61], [-6.36, -7.76, 10.52], [-6.37, -9.72, 10.53], [-3.18, -5.18, 12.37], [-3.18, -7.14, 12.37], [-4.77, -7.77, 13.29], [-4.77, -9.73, 13.29], [-4.77, -5.18, 15.12], [-4.77, -7.14, 15.12], [-6.36, -7.77, 16.04], [-6.36, -9.73, 16.04], [-3.18, -5.18, 17.88], [-3.18, -7.14, 17.88], [-4.77, -7.77, 18.8], [-4.77, -9.73, 18.8], [-4.78, -5.18, 20.64], [-4.78, -7.13, 20.64], [-6.38, -7.79, 21.51], [-6.38, -9.73, 21.56], [-3.18, -5.17, 23.44], [-3.18, -7.11, 23.36], [-4.78, -7.93, 23.97], [-4.77, -9.72, 24.19], [-3.18, -0.17, 7.15], [-3.18, -1.96, 6.89], [-4.77, -2.58, 7.69], [-4.77, -4.52, 7.76], [-4.77, -0.02, 9.67], [-4.77, -1.96, 9.61], [-6.36, -2.58, 10.52], [-6.37, -4.54, 10.53], [-3.18, -0.0, 12.37], [-3.18, -1.95, 12.37], [-4.77, -2.59, 13.29], [-4.77, -4.54, 13.29], [-4.77, -0.0, 15.12], [-4.77, -1.95, 15.12], [-6.36, -2.59, 16.04], [-6.36, -4.54, 16.04], [-3.18, -0.0, 17.88], [-3.18, -1.95, 17.88], [-4.77, -2.59, 18.8], [-4.77, -4.54, 18.8], [-7.96, -15.54, 20.64], [-4.78, -1.94, 20.63], [-6.36, -2.61, 21.51], [-6.37, -4.55, 21.54], [-6.4, -15.52, 23.49], [-3.23, -1.93, 23.42], [-4.8, -2.78, 24.14], [-4.77, -4.62, 24.27], [-6.37, -5.35, 7.15], [-6.36, -7.14, 6.89], [-1.59, -7.76, 7.69], [-7.96, -9.71, 7.76], [-1.59, -5.2, 9.67], [-1.59, -7.14, 9.61], [-3.18, -7.76, 10.52], [-3.18, -9.72, 10.53], [-6.36, -5.18, 12.37], [-6.36, -7.14, 12.37], [-7.96, -7.77, 13.29], [-7.96, -9.73, 13.29], [-1.59, -5.18, 15.12], [-1.59, -7.14, 15.12], [-3.18, -7.77, 16.04], [-3.18, -9.73, 16.04], [-6.36, -5.18, 17.88], [-6.36, -7.14, 17.88], [-7.96, -7.77, 18.8], [-7.96, -9.73, 18.8], [-1.59, -5.17, 20.64], [-1.59, -7.12, 20.63], [-3.18, -7.79, 21.5], [-3.17, -9.73, 21.54], [-6.37, -5.17, 23.45], [-6.39, -7.11, 23.41], [-7.98, -7.88, 24.15], [-7.97, -9.7, 24.38], [-6.37, -0.17, 7.15], [-6.36, -1.96, 6.89], [-1.59, -2.58, 7.69], [-1.59, -4.52, 7.76], [-1.59, -0.02, 9.67], [-1.59, -1.96, 9.61], [-3.18, -2.58, 10.52], [-3.18, -4.54, 10.53], [-6.36, -0.0, 12.37], [-6.36, -1.95, 12.37], [-1.59, -2.59, 13.29], [-1.59, -4.54, 13.29], [-1.59, -0.0, 15.12], [-1.59, -1.95, 15.12], [-3.18, -2.59, 16.04], [-3.18, -4.54, 16.04], [-6.36, -0.0, 17.88], [-6.36, -1.95, 17.88], [-1.59, -2.59, 18.8], [-1.59, -4.54, 18.8], [-4.78, -15.53, 20.66], [-1.6, -1.94, 20.65], [-3.2, -2.6, 21.52], [-3.19, -4.54, 21.54], [-9.52, -15.52, 23.45], [-6.34, -1.93, 23.39], [-1.6, -2.7, 23.96], [-1.6, -4.49, 24.24], [-3.18, -10.53, 7.15], [-3.18, -12.32, 6.89], [-4.77, -12.94, 7.69], [-4.77, -14.89, 7.76], [-4.77, -10.39, 9.67], [-4.77, -12.33, 9.61], [-6.36, -12.94, 10.52], [-6.37, -14.9, 10.53], [-3.18, -10.37, 12.37], [-3.18, -12.32, 12.37], [-4.77, -12.96, 13.29], [-4.77, -14.91, 13.29], [-4.77, -10.37, 15.12], [-4.77, -12.32, 15.12], [-6.36, -12.96, 16.04], [-6.36, -14.91, 16.04], [-3.18, -10.37, 17.88], [-3.18, -12.32, 17.88], [-4.77, -12.96, 18.8], [-4.77, -14.91, 18.8], [-4.78, -10.35, 20.66], [-4.79, -12.32, 20.65], [-6.39, -12.97, 21.52], [-6.38, -14.91, 21.56], [-3.15, -10.34, 23.45], [-3.16, -12.29, 23.37], [-4.78, -13.08, 23.95], [-4.77, -14.87, 24.18], [-6.37, -10.53, 7.15], [-6.36, -12.32, 6.89], [-7.95, -12.94, 7.69], [-7.96, -14.89, 7.76], [-7.96, -10.39, 9.67], [-7.96, -12.33, 9.61], [-3.18, -12.94, 10.52], [-3.18, -14.9, 10.53], [-6.36, -10.37, 12.37], [-6.36, -12.32, 12.37], [-7.96, -12.96, 13.29], [-7.96, -14.91, 13.29], [-7.96, -10.37, 15.12], [-7.96, -12.32, 15.12], [-3.18, -12.96, 16.04], [-3.18, -14.91, 16.04], [-6.36, -10.37, 17.88], [-6.36, -12.32, 17.88], [-7.96, -12.96, 18.8], [-7.96, -14.91, 18.8], [-7.96, -10.36, 20.64], [-7.96, -12.31, 20.63], [-3.18, -12.97, 21.5], [-3.17, -14.91, 21.54], [-6.4, -10.33, 23.49], [-6.41, -12.29, 23.42], [-7.99, -13.1, 24.17], [-7.97, -14.94, 24.38], [-5.3, -6.23, 47.0], [-5.3, -3.12, 45.78], [-3.71, -4.68, 44.33], [-6.9, -4.69, 44.33], [-5.31, -6.24, 42.87], [-5.3, -3.13, 41.75], [-5.3, -6.24, 39.46], [-5.3, -3.13, 38.33], [-3.71, -4.68, 36.86], [-6.89, -4.68, 36.86], [-5.3, -6.24, 35.4], [-5.3, -3.13, 34.26], [-5.3, -6.24, 31.97], [-5.3, -3.12, 30.85], [-3.7, -4.7, 29.3], [-6.88, -4.7, 29.3], [-5.28, -6.19, 27.84], [-5.3, -2.88, 26.81], [-2.12, -9.34, 47.0], [-2.12, -6.23, 45.78], [-6.9, -7.79, 44.33], [-3.71, -7.79, 44.33], [-2.12, -9.35, 42.87], [-2.12, -6.24, 41.75], [-2.12, -9.35, 39.46], [-2.12, -6.24, 38.33], [-6.9, -7.79, 36.86], [-3.71, -7.79, 36.86], [-2.12, -9.35, 35.4], [-2.12, -6.24, 34.26], [-2.12, -9.35, 31.97], [-2.11, -6.24, 30.87], [-6.92, -7.7, 29.39], [-3.68, -7.7, 29.37], [-2.11, -9.4, 27.92], [-2.05, -6.52, 26.6], [-5.3, -0.01, 47.0], [-8.49, -12.45, 45.78], [-6.9, -14.01, 44.33], [-3.71, -14.01, 44.33], [-5.31, -0.02, 42.87], [-8.48, -12.46, 41.75], [-5.3, -0.02, 39.46], [-8.48, -12.46, 38.33], [-6.9, -14.01, 36.86], [-3.71, -14.01, 36.86], [-5.3, -0.02, 35.4], [-8.48, -12.46, 34.26], [-5.3, -0.02, 31.97], [-8.48, -12.46, 30.94], [-6.95, -13.95, 29.41], [-3.65, -13.95, 29.4], [-8.47, -15.47, 27.85], [-8.44, -12.4, 26.68], [-5.3, -12.45, 47.0], [-5.3, -9.34, 45.78], [-3.71, -10.9, 44.33], [-6.9, -10.9, 44.33], [-5.31, -12.46, 42.87], [-5.3, -9.35, 41.75], [-5.3, -12.46, 39.46], [-5.3, -9.35, 38.33], [-3.71, -10.9, 36.86], [-6.89, -10.9, 36.86], [-5.3, -12.46, 35.4], [-5.3, -9.35, 34.26], [-5.3, -12.46, 31.97], [-5.3, -9.32, 30.75], [-3.66, -10.98, 29.42], [-6.95, -10.98, 29.43], [-5.3, -12.46, 28.06], [-5.32, -9.33, 27.24], [-2.12, -3.12, 47.0], [-2.12, -0.01, 45.78], [-0.53, -1.57, 44.33], [-3.71, -1.58, 44.33], [-2.12, -3.13, 42.87], [-2.12, -0.02, 41.75], [-2.12, -3.13, 39.46], [-2.12, -0.02, 38.33], [-0.53, -1.57, 36.86], [-3.71, -1.57, 36.86], [-2.12, -3.13, 35.4], [-2.12, -0.02, 34.26], [-2.12, -3.13, 31.97], [-2.12, -0.04, 30.75], [-0.5, -1.64, 29.39], [-3.74, -1.64, 29.39], [-2.11, -3.17, 27.91], [-2.13, -0.08, 27.17]], "largest_force_eV_per_A": 0.059}, "run_times": ["structure search with the learned potential PET-MAD and D3 (258 atoms): 685 s on 16 vCPUs (AMD EPYC).", "r²SCAN+rVV10 potentials and edges of a bulk crystal in our DFT code, 2 runs (4 to 6 atoms): 4 to 6 s each on 16 vCPUs (AMD EPYC, Intel Xeon).", "HSE06 band edges of a bulk crystal in our DFT code, 2 runs (4 to 6 atoms): 5 to 9 s each on 16 vCPUs (AMD EPYC, Intel Xeon).", "r²SCAN+rVV10 relaxation of a slab in our DFT code (258 atoms): 1,555 s on 60 vCPUs (Intel Xeon).", "r²SCAN+rVV10 single point of a slab in our DFT code (258 atoms): 332 s on 60 vCPUs (Intel Xeon).", "r²SCAN+rVV10 relaxation of a slab in our DFT code, 2 runs (90 to 168 atoms): 96 to 245 s each on 16 vCPUs (AMD EPYC, Intel Xeon).", "r²SCAN+rVV10 single point of a slab in our DFT code, 2 runs (90 to 168 atoms): 75 to 109 s each on 16 vCPUs (Intel Xeon)."]}